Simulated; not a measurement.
{"series": "The (11-20) films of MoP (WC type), with Cl on the upper face", "what_changes": "the thickness", "about": "These values are gathered from the members' own records, and the series may have further members that aren't given here. A pair of members is compared in the methods that have both. The methods disagree on it if two put it in opposite orders, each by more than any stated margin, and it's otherwise too close to tell if one is within that margin. Signs are counted likewise. A percentage is null where the mean size is within the margin. Agreement between methods doesn't show that they're right.", "quantities": [{"quantity": "the ballistic conductance per area along [0001], in 1/(fΩ m²)", "methods_and_checks": ["Plane-wave DFT in VASP, for perfect, free-standing cuts through the crystal, relaxed in r²SCAN, and scaled to each other method's lattice. The cover has one atom in each repeat of the bare film, or 5.6 per nm². It's perfectly ordered, so it changes the bands but scatters nothing. Its atoms lie 3.2 Å apart, in rows that are 5.6 Å apart and run at 0° to [0001] and 90° to [1-100]. PBEsol+SOC has spin–orbit coupling. Sizes are nominal. The ballistic conductance counts the open channels at 300 K, and isn't a resistivity. It hasn't been checked against measurements."], "members": [{"member": "0.65 nm, of Mo4ClP4", "note": "It has moments in r²SCAN, unlike the bulk in these runs. r²SCAN tends to overestimate a metal's moments, so they may be too large or spurious. The methods differ by over half on the largest moment, which is part of their spread. Cl atoms this close in their rows probably repel one another, so they bind more weakly than in a sparser cover, and their overlap may be much of the change in conductance.", "r²SCAN": 0.466, "PBEsol": 0.61, "RPBE": 0.599, "PBEsol+SOC": 0.618}, {"member": "1.13 nm, of Mo7ClP7", "note": "It has moments in r²SCAN, unlike the bulk in these runs. r²SCAN tends to overestimate a metal's moments, so they may be too large or spurious. The methods differ by over half on the largest moment, which is part of their spread. PBEsol's state has some spin, which PBEsol+SOC leaves out, so their difference needn't have the size, or even the sign, of spin–orbit coupling's own effect. Cl atoms this close in their rows probably repel one another, so they bind more weakly than in a sparser cover, and their overlap may be much of the change in conductance. Of the bare film. In PBEsol and RPBE the conductance changes by over half within 0.1 eV of the chemical potential, so a small error in the levels would move it much.", "r²SCAN": 0.465, "PBEsol": 0.548, "RPBE": 0.482, "PBEsol+SOC": 0.538}], "agreement": {"margin": 0.02, "all methods": {"on_each_member's_sign": {"agree": 2, "disagree": 0}, "on_each_pair's_order": {"agree": 0, "disagree": 0, "too_close_to_tell": 1}}, "PBEsol against r²SCAN": {"on_each_member's_sign": {"agree": 2, "disagree": 0}, "on_each_pair's_order": {"agree": 0, "disagree": 0, "too_close_to_tell": 1}, "mean_difference": 0.113, "mean_absolute_difference_as_percent_of_the_mean_size": 24.4, "mean_absolute_difference_in_changes_between_members_as_percent_of_their_mean_size": null}, "RPBE against r²SCAN": {"on_each_member's_sign": {"agree": 2, "disagree": 0}, "on_each_pair's_order": {"agree": 0, "disagree": 0, "too_close_to_tell": 1}, "mean_difference": 0.075, "mean_absolute_difference_as_percent_of_the_mean_size": 16.1, "mean_absolute_difference_in_changes_between_members_as_percent_of_their_mean_size": null}, "PBEsol+SOC against r²SCAN": {"on_each_member's_sign": {"agree": 2, "disagree": 0}, "on_each_pair's_order": {"agree": 0, "disagree": 0, "too_close_to_tell": 1}, "mean_difference": 0.112, "mean_absolute_difference_as_percent_of_the_mean_size": 24.2, "mean_absolute_difference_in_changes_between_members_as_percent_of_their_mean_size": null}}}, {"quantity": "the ballistic conductance per area along [1-100], in 1/(fΩ m²)", "methods_and_checks": ["Plane-wave DFT in VASP, for perfect, free-standing cuts through the crystal, relaxed in r²SCAN, and scaled to each other method's lattice. The cover has one atom in each repeat of the bare film, or 5.6 per nm². It's perfectly ordered, so it changes the bands but scatters nothing. Its atoms lie 3.2 Å apart, in rows that are 5.6 Å apart and run at 0° to [0001] and 90° to [1-100]. PBEsol+SOC has spin–orbit coupling. Sizes are nominal. The ballistic conductance counts the open channels at 300 K, and isn't a resistivity. It hasn't been checked against measurements."], "members": [{"member": "0.65 nm, of Mo4ClP4", "note": "It has moments in r²SCAN, unlike the bulk in these runs. r²SCAN tends to overestimate a metal's moments, so they may be too large or spurious. The methods differ by over half on the largest moment, which is part of their spread. Cl atoms this close in their rows probably repel one another, so they bind more weakly than in a sparser cover, and their overlap may be much of the change in conductance.", "r²SCAN": 0.209, "PBEsol": 0.43, "RPBE": 0.403, "PBEsol+SOC": 0.422}, {"member": "1.13 nm, of Mo7ClP7", "note": "It has moments in r²SCAN, unlike the bulk in these runs. r²SCAN tends to overestimate a metal's moments, so they may be too large or spurious. The methods differ by over half on the largest moment, which is part of their spread. PBEsol's state has some spin, which PBEsol+SOC leaves out, so their difference needn't have the size, or even the sign, of spin–orbit coupling's own effect. Cl atoms this close in their rows probably repel one another, so they bind more weakly than in a sparser cover, and their overlap may be much of the change in conductance. Of the bare film. In PBEsol and RPBE the conductance changes by over half within 0.1 eV of the chemical potential, so a small error in the levels would move it much.", "r²SCAN": 0.28, "PBEsol": 0.326, "RPBE": 0.286, "PBEsol+SOC": 0.325}], "agreement": {"margin": 0.02, "all methods": {"on_each_member's_sign": {"agree": 2, "disagree": 0}, "on_each_pair's_order": {"agree": 0, "disagree": 1}}, "PBEsol against r²SCAN": {"on_each_member's_sign": {"agree": 2, "disagree": 0}, "on_each_pair's_order": {"agree": 0, "disagree": 1}, "mean_difference": 0.134, "mean_absolute_difference_as_percent_of_the_mean_size": 54.6, "mean_absolute_difference_in_changes_between_members_as_percent_of_their_mean_size": 246.5}, "RPBE against r²SCAN": {"on_each_member's_sign": {"agree": 2, "disagree": 0}, "on_each_pair's_order": {"agree": 0, "disagree": 1}, "mean_difference": 0.1, "mean_absolute_difference_as_percent_of_the_mean_size": 40.9, "mean_absolute_difference_in_changes_between_members_as_percent_of_their_mean_size": 264.8}, "PBEsol+SOC against r²SCAN": {"on_each_member's_sign": {"agree": 2, "disagree": 0}, "on_each_pair's_order": {"agree": 0, "disagree": 1}, "mean_difference": 0.129, "mean_absolute_difference_as_percent_of_the_mean_size": 52.8, "mean_absolute_difference_in_changes_between_members_as_percent_of_their_mean_size": 236.6}}}, {"quantity": "the adsorption energy over half a molecule, in eV", "methods_and_checks": ["Plane-wave DFT in VASP, for perfect, free-standing cuts through the crystal, relaxed in r²SCAN, and scaled to each other method's lattice. The cover has one atom in each repeat of the bare film, or 5.6 per nm². It's perfectly ordered, so it changes the bands but scatters nothing. Its atoms lie 3.2 Å apart, in rows that are 5.6 Å apart and run at 0° to [0001] and 90° to [1-100]. PBEsol+SOC has spin–orbit coupling. Sizes are nominal. The ballistic conductance counts the open channels at 300 K, and isn't a resistivity. It hasn't been checked against measurements."], "members": [{"member": "0.65 nm, of Mo4ClP4", "note": "It has moments in r²SCAN, unlike the bulk in these runs. r²SCAN tends to overestimate a metal's moments, so they may be too large or spurious. The methods differ by over half on the largest moment, which is part of their spread. Cl atoms this close in their rows probably repel one another, so they bind more weakly than in a sparser cover, and their overlap may be much of the change in conductance.", "r²SCAN": -2.69, "PBEsol": -2.63, "RPBE": -2.13}, {"member": "1.13 nm, of Mo7ClP7", "note": "It has moments in r²SCAN, unlike the bulk in these runs. r²SCAN tends to overestimate a metal's moments, so they may be too large or spurious. The methods differ by over half on the largest moment, which is part of their spread. PBEsol's state has some spin, which PBEsol+SOC leaves out, so their difference needn't have the size, or even the sign, of spin–orbit coupling's own effect. Cl atoms this close in their rows probably repel one another, so they bind more weakly than in a sparser cover, and their overlap may be much of the change in conductance. Of the bare film. In PBEsol and RPBE the conductance changes by over half within 0.1 eV of the chemical potential, so a small error in the levels would move it much.", "r²SCAN": -2.7, "PBEsol": -2.7, "RPBE": -2.2}], "agreement": {"margin": 0.03, "all methods": {"on_each_member's_sign": {"agree": 2, "disagree": 0}, "on_each_pair's_order": {"agree": 0, "disagree": 0, "too_close_to_tell": 1}}, "PBEsol against r²SCAN": {"on_each_member's_sign": {"agree": 2, "disagree": 0}, "on_each_pair's_order": {"agree": 0, "disagree": 0, "too_close_to_tell": 1}, "mean_difference": 0.03, "mean_absolute_difference_as_percent_of_the_mean_size": 1.1, "mean_absolute_difference_in_changes_between_members_as_percent_of_their_mean_size": null}, "RPBE against r²SCAN": {"on_each_member's_sign": {"agree": 2, "disagree": 0}, "on_each_pair's_order": {"agree": 0, "disagree": 0, "too_close_to_tell": 1}, "mean_difference": 0.53, "mean_absolute_difference_as_percent_of_the_mean_size": 19.7, "mean_absolute_difference_in_changes_between_members_as_percent_of_their_mean_size": null}}}]}